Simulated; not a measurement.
{"reaction": "SiH2Cl2 + Al(C2H5)3 → SiHCl2CH2CH3 + AlH(C2H5)2", "what": "Exchange of ligands in the gas: H on Si changes places with C2H5 on the Al of Al(C2H5)3.", "about": "One reaction of two uncharged molecules in the gas. The first is a precursor for atomic layer or chemical vapour deposition, a fragment of one or the product of its earlier exchanges, and the other a co-reactant, etchant, by-product or radical that it may meet. Such reactions run where doses overlap, and are only analogues of those on a surface. The reaction was listed by rule, so the same pair may react faster in another way, and its molecules may never have been made. Each is taken as a monomer, though some, such as BH3 and many of Al's, dimerise. Formulas show which atoms are joined, and no multiple bonds.", "method": {"program": "PySCF 2.15.1, in Gaussian basis sets with density fitting. Elements beyond Kr have scalar-relativistic core potentials, and lighter ones no relativity.", "search": "The learned potential OrbMol-v2 searched each molecule's shapes, conformers and spins. It sought the path from random guesses with the bonds half made, and by drawing the free molecules together, and followed each saddle down on both sides. Isomers of one complex are taken to interconvert freely.", "structures": "The lowest few forms of each molecule and the lowest path's saddles were relaxed in ωB97X-D3(BJ), in def2-TZVP with def2-SVP on C and H. So were that path's intermediates, and the reactants' complex and the deepest one where the potential binds them by over 34 kJ/mol, in one whole spin. That functional also gave the harmonic vibrations (by finite differences), the dipoles, the Mayer bond orders and the Hirshfeld charges, whose free atoms are spherical, spin-restricted Hartree–Fock ones.", "energies": "Single points on those structures in def2-TZVPD, with no counterpoise correction. ωB97M-V is the main method, and each molecule has the spin that is lowest in it. Open shells are unrestricted, and so is a singlet saddle, pair's complex or molecule with a partly filled d shell, where ωB97X-D3(BJ) finds that lower. Those states were tested for stability only in that functional, from which the others start. The d⁰ molecules of Cr, Ru and Os were tested too, unless a doubt says otherwise, but are taken as open shells only where all four functionals prefer that by 8 kJ/mol or more, since exact exchange favours it. Other singlet molecules are restricted and untested. r²SCAN has no exact exchange, and usually puts barriers too low. Spin–orbit coupling is left out, but for the levels of free O, OH and halogen atoms, which are from separate first-order PBE0 runs in our DFT code.", "CCSD(T)": "On restricted Hartree–Fock orbitals with a frozen core, in def2-TZVPP, plus MP2's change on going to def2-QZVPP. It isn't extrapolated to a complete basis. Transition metals' outer s and p shells, and the d shells of Ga to Br and In to I, are correlated in these valence bases with no counterpoise correction, which overbinds their saddles and complexes (by up to 26 kJ/mol, or 39%, in a few tests in MP2).", "thermal_terms": "Ideal gases at 1 bar, of rigid rotors with unscaled harmonic vibrations, each in one conformer. The entropy of modes under about 100 cm⁻¹ is damped by Grimme's formula. All the methods share these terms.", "rates": "Transition-state theory from the free reactants over each saddle, with Eckart's tunnelling. That is in series with their meeting, as hard spheres 5 Å across, and with the products' parting, by detailed balance with such a meeting (or for a single product, with its falling apart at kT/h). They're forward rates, in the limit of high pressure, with any complex in a steady state. An error of 10 kJ/mol changes one eightfold at 300 °C. The shared entropies' error can be tenfold too, and isn't in the spread."}, "known_errors": ["Against measurements on small molecules, ωB97M-V missed three of our five marks. Its reaction enthalpies are off by 7 kJ/mol on average (8%) in 27 cases with no transition metal, which passed, and by 20 (24%) in 14 with one, which missed. Its 16 rates of abstraction are off threefold on average, which passed. Its 12 other rates are off twentyfold, and their changes between like cases by 106%, which missed. The worst are its only two of transition metals: Ti(NMe2)4 with NH3 is ten million times too slow, for no known reason, and Fe(CO)4 with H2, which changes spin, 20,000 times too fast. Its 20 activation energies are off by 7 kJ/mol (42%), which missed. In that order CCSD(T), which lacks that Ti case, is off by 6%, 16%, elevenfold, eightfold and 21%. Four more cases have no calculated rate. Nearly all the rates are of silanes and germanes, and none is of Mo, W, Ru, Rh or Ir, nor of an exchange between centres, a silylation, an addition to an oxo or a transfer of O.", "In 47 random cases with a rate, most of them small, a separate search from other random starts gave one over ten times higher in 1 (2%), by 300,000 times, and over ten times lower in 2.", "DFT refines only the potential's lowest saddle for a stage, unless that fails. "], "molecules": {"SiH2Cl2": {"spin": "singlet", "reacting_bonds": ["Si–H 1.47 Å, order 0.94"], "charges_e": ["Si +0.35"], "dipole_D": 1.23, "symmetry_number": 2}, "Al(C2H5)3": {"spin": "singlet", "reacting_bonds": ["Al–C 1.96 Å, order 1.03"], "charges_e": ["Al +0.57"], "dipole_D": 0.0, "symmetry_number": 3}, "SiHCl2CH2CH3": {"spin": "singlet", "reacting_bonds": ["Si–C 1.85 Å, order 1.10"], "charges_e": ["Si +0.36"], "dipole_D": 2.12, "symmetry_number": 1}, "AlH(C2H5)2": {"spin": "singlet", "reacting_bonds": ["Al–H 1.60 Å, order 0.95"], "charges_e": ["Al +0.54"], "dipole_D": 0.71, "symmetry_number": 1}}, "reaction_enthalpy_at_298_K_kJ_mol": {"ωB97M-V": -25.1, "PW6B95-D3(BJ)": -23.6, "PBE0-D3(BJ)": -25.0, "r²SCAN-D4": -23.5, "CCSD(T)": -22.7, "range": "2.4 kJ/mol, 10% of their mean size", "signs": "agree"}, "of_which_zero_point_kJ_mol": -0.4, "reaction_entropy_at_298_K_J_mol_K": 6.9, "ωB97M-V_reaction_free_energy_at_1_bar_kJ_mol": {"100 °C": -28.0, "200 °C": -29.2, "300 °C": -30.6, "400 °C": -32.0}, "paths": [{"whole_spin": "singlet", "tries": 208, "path": "The lowest found. A lower one may exist.", "stages": [{"saddle_between": "the reactants' complex and the products' complex, by descents on the potential, whose saddle is like this one", "imaginary_mode_cm-1": "115i", "enthalpy_over_the_free_reactants_at_298_K_kJ_mol": {"ωB97M-V": 54.6, "PW6B95-D3(BJ)": 41.1, "PBE0-D3(BJ)": 37.4, "r²SCAN-D4": 41.9, "range": "17.2 kJ/mol, 39% of their mean size", "signs": "agree"}, "of_which_zero_point_kJ_mol": 12.3, "entropy_at_298_K_J_mol_K": -202.3, "parting": ["Si–H 1.61 Å, order 0.52", "Al–C 2.13 Å, order 0.53"], "forming": ["Si–C 2.17 Å, order 0.59", "Al–H 1.70 Å, order 0.40"], "other_bonds_between_the_two": ["Si–Al 2.59 Å, order 0.29"], "charge_on_the_first_reactants_atoms_e": -0.13, "structure_Å": "Cl 0.00 0.00 0.00; Si -0.39 -1.87 0.76; H -1.84 -2.12 0.62; H 1.11 -2.16 1.25; Cl 0.13 -3.28 -0.72; Al 1.00 -2.06 2.94; C 0.94 -3.89 3.60; H 1.98 -4.21 3.82; H 0.43 -3.90 4.58; C 0.28 -4.91 2.65; H 0.21 -5.91 3.10; H 0.85 -5.01 1.71; H -0.74 -4.61 2.37; C 2.20 -0.65 3.55; H 3.24 -0.99 3.37; H 2.11 -0.63 4.65; C 2.00 0.76 2.98; H 0.97 1.12 3.12; H 2.67 1.50 3.45; H 2.19 0.79 1.89; C -1.01 -1.37 2.77; H -0.53 -0.87 3.65; H -1.44 -0.48 2.28; C -2.12 -2.28 3.30; H -2.86 -1.72 3.89; H -2.66 -2.77 2.47; H -1.72 -3.08 3.95"}], "lowest_complexes_found": [{"what": "the products' complex", "enthalpy_over_the_free_reactants_at_298_K_kJ_mol": {"ωB97M-V": -65.1, "PW6B95-D3(BJ)": -66.7, "PBE0-D3(BJ)": -66.8, "r²SCAN-D4": -61.9, "range": "4.9 kJ/mol, 8% of their mean size", "signs": "agree"}, "entropy_at_298_K_J_mol_K": -172.1, "parting": ["Si–H 2.81 Å, order 0.06", "Al–C 4.02 Å, order 0.00"], "forming": ["Si–C 1.85 Å, order 1.12", "Al–H 1.61 Å, order 0.88"], "other_bonds_between_the_two": ["Cl–Al 2.54 Å, order 0.31"], "charge_on_the_first_reactants_atoms_e": 0.04}, {"what": "the reactants' complex", "enthalpy_over_the_free_reactants_at_298_K_kJ_mol": {"ωB97M-V": -27.7, "PW6B95-D3(BJ)": -28.9, "PBE0-D3(BJ)": -27.3, "r²SCAN-D4": -24.6, "range": "4.3 kJ/mol, 16% of their mean size", "signs": "agree"}, "entropy_at_298_K_J_mol_K": -164.5, "parting": ["Si–H 1.47 Å, order 0.94", "Al–C 1.97 Å, order 1.00"], "forming": ["Si–C 3.45 Å, order 0.02", "Al–H 3.73 Å, order 0.00"], "other_bonds_between_the_two": ["Cl–Al 2.65 Å, order 0.24"], "charge_on_the_first_reactants_atoms_e": 0.19}]}], "rates": {"°C": [100, 200, 300, 400], "log10_rate_constant_cm3_per_molecule_and_s": {"ωB97M-V": [-24.6, -22.8, -21.5, -20.6], "PW6B95-D3(BJ)": [-22.7, -21.3, -20.3, -19.6], "PBE0-D3(BJ)": [-22.2, -20.9, -20.0, -19.3], "r²SCAN-D4": [-22.8, -21.4, -20.4, -19.6], "range": [2.4, 1.9, 1.5, 1.3]}, "ωB97M-V_log10_chance_per_collision": [-15.1, -13.3, -12.1, -11.2], "ωB97M-V_limited_at_300_°C_by": "a saddle", "ωB97M-V_tunnelling_factor_at_the_highest_saddle": [1.0, 1.0, 1.0, 1.0]}, "run_times": ["search over shapes, conformers and spins, with the learned potential OrbMol-v2, 4 runs (5 to 22 atoms): 13 to 98 s each on 4 vCPUs (AMD EPYC, Intel Xeon).", "ωB97X-D3(BJ) relaxations and vibrations, and single points in four functionals, in PySCF, 2 runs (5 to 16 atoms): 66 to 481 s each on 4 vCPUs (AMD EPYC, Intel Xeon).", "ωB97X-D3(BJ) relaxations and vibrations, and single points in four functionals, in PySCF, 2 runs (11 to 22 atoms): 283 to 856 s each on 8 vCPUs (AMD EPYC).", "search for a reaction's path, with the learned potential OrbMol-v2, 2 runs (27 atoms): 1,385 to 1,465 s each on 16 vCPUs (AMD EPYC).", "ωB97X-D3(BJ) saddle search and vibrations, and single points in four functionals, in PySCF (27 atoms): 2,095 s on 16 vCPUs (AMD EPYC).", "ωB97X-D3(BJ) relaxation of a complex, its vibrations, and single points in four functionals, in PySCF, 2 runs (27 atoms): 1,837 to 3,468 s each on 16 vCPUs (AMD EPYC).", "CCSD(T) in a triple-zeta basis, and MP2 in that and a quadruple-zeta one, in PySCF (5 atoms): 63 s on 4 vCPUs (AMD EPYC).", "CCSD(T) in a triple-zeta basis, and MP2 in that and a quadruple-zeta one, in PySCF (22 atoms): 1,993 s on 32 vCPUs (AMD EPYC).", "CCSD(T) in a triple-zeta basis, and MP2 in that and a quadruple-zeta one, in PySCF (11 atoms): 360 s on 8 vCPUs (AMD EPYC).", "CCSD(T) in a triple-zeta basis, and MP2 in that and a quadruple-zeta one, in PySCF (16 atoms): 647 s on 16 vCPUs (AMD EPYC)."]}